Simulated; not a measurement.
{"material": "P6₃/mmc Ti₃AlC₂(0001) on Fm-3m Li₂Se(111)", "family": "metals on semiconductors and insulators", "design": {"substrate": "Li2Se", "film": "Ti3AlC2", "fit": 1}, "method": "One abrupt interface between two stoichiometric slabs in vacuum, at 0 K, with the film strained to the substrate. Indices are on the axes of each space group's standard setting. Each crystal was relaxed beforehand in r²SCAN+rVV10 in VASP. The learned potential PET-MAD ranked its faces and endings, and with D3 chose the arrangement, and but for magnetic metals and some other magnets set the film's thinning and inner displacements and each slab's far face, which DFT holds as they are. r²SCAN+rVV10 in our DFT code (PAW, 480 eV, dipole correction) relaxed up to 6 Å on each side of the interface, and the same atoms of each slab alone, for up to three pairs of endings. The values are those of the pair with the highest work of separation less the cost of its two cuts, which is the potential's less what the bare slabs gain in DFT. Band edges are those of the unstrained bulk crystals in HSE06, plus any spin–orbit shift from r²SCAN in VASP, lined up by the atoms' potentials in each slab's middle, and followed to the interface along any field there.", "check_against_measurements": {"summary": "The barriers were compared with published measurements on 249 pairs, whatever face was measured and with a pair's two barriers related by its measured gap, and were 0.45 eV off for electrons and 0.53 for holes (root mean square), with the largest misses on wide gaps. Their differences between two substrates under one metal beat predicting none, though for electrons only narrowly without the gaps of over 5 eV, but those between two metals on one substrate didn't: they were 0.44 eV off against 0.38, though 70% of those measured at 0.2 eV or more had the right sign. The works were compared with those of 62 pairs, mostly from liquid drops on ceramics or glass and then raised by 28% (the median by which the solid metals' calculated surface energies exceed their liquids' measured surface tensions), and were 0.76 J/m² too high on average, most of all on nitrides, SiC and diamond, and their differences were worse than predicting none (1.04 against 0.54 J/m²). The dipole is unchecked. Where two metals' barriers were calculated to differ by 0.65 eV or more, the measured difference was typically a third of that, so a ranking of metals is the calculation's, and may not hold in real contacts. The 25 electron barriers that were calculated at 0.6 eV or less, with 1.5 eV or more for holes, were 0.5 eV too low on average. About a fifth of the library was added after this comparison: most of its magnets, ordered alloys and semimetals, every crystal of over 24 atoms, and those with Pr, Nd or a noble gas. Eleven electron barriers with those metals, seven of them Cr's, were then 0.77 eV off, or 0.43 without Cr on BN, which was 2.2 eV too low. Three more were stopped unfinished.", "properties": {"electron barrier": {"bar": "missed, with an error in a change of substrate of 0.63 eV, against a bar of 0.40 and 1.31 for predicting no change", "least_change_taken_as_resolved": "0.65 eV"}, "hole barrier": {"bar": "missed, with an error in a change of substrate of 0.80 eV, against a bar of 0.40 and 1.71 for predicting no change", "least_change_taken_as_resolved": "0.8 eV"}}, "failed": {"a barrier's change between two metals on one substrate": "an error of 0.44 eV, against a bar of 0.40 and 0.38 for predicting no change", "work of separation": "an error in a change of 1.04 J/m², against a bar of 0.45 and 0.54 for predicting no change"}}, "known_limit": "Against measurements of liquid metals on crystals with a gap, this method's works of separation did worse than predicting no change. They are those of ideal, clean faces, and can be many times the measured ones, above all on diamond, SiC and nitrides. Our DFT code often warns that a k-mesh, which is shifted off Γ, lacks the crystal's symmetry. For 107 bulk crystals with that warning, the HSE06 gaps were within 0.1 eV of VASP's. Its effect on the slabs is untested.", "warnings": ["Nothing tests how far the two crystals would react in time, or whether this interface could be grown. Other faces, endings or oxygen contents can give very different values."], "substrate": {"formula": "Li2Se", "space_group": "Fm-3m", "lattice_lengths_A": [5.954, 5.954, 5.954], "face": "(111)", "cells_in_the_ending": 1, "outer_planes_before_relaxing": "Li, Se at 0.9 Å, Li at 1.7 Å", "on_the_relaxed_bare_face": "each element's outermost atom lies at a depth of 0.0 Å for Li and 0.7 Å for Se", "hse06_gap_eV": 3.68, "r2scan_rvv10_gap_without_spin_orbit_coupling_eV": 3.4, "spin_orbit_coupling_included": true, "bare_ionisation_energy_eV": 4.91, "bare_electron_affinity_eV": 1.23}, "film": {"formula": "Ti3AlC2", "space_group": "P6_3/mmc", "lattice_lengths_A": [3.067, 3.067, 18.604], "face": "(0001)", "cells_in_the_ending": 1, "outer_planes_before_relaxing": "Ti, C at 1.1 Å, Ti at 2.4 Å", "on_the_relaxed_bare_face": "each element's outermost atom lies at a depth of 0.0 Å for Ti, 0.9 Å for C and 6.8 Å for Al", "note": "The lattice lengths are the unstrained crystal's, and the bare levels the strained film's.", "bare_work_function_eV": 4.58}, "fit": "7 cells of Ti₃AlC₂(0001) on 4 of Li₂Se(111), with [1-540] along [10-1], in 61.4 Å² and 156 atoms; the film is strained by +3.8% and +3.8% in the plane and −2.0% along its normal", "values": {"electron_barrier_eV": 0.36, "hole_barrier_eV": 3.32, "work_of_separation_J_per_m2": 0.86, "shortest_distance_across_A": 2.64, "interface_dipole_eV": 3.0}, "standard_errors": {}, "definitions": {"electron_barrier_eV": "The substrate's conduction edge less the Fermi level.", "hole_barrier_eV": "The Fermi level less the substrate's valence edge.", "work_of_separation_J_per_m2": "The energy to part the interface into two relaxed slabs, with the film still strained.", "shortest_distance_across_A": "The shortest distance between an atom of the substrate and one of the film.", "interface_dipole_eV": "How far joining raises the film's levels against the substrate's, from where a common vacuum level puts them."}, "search": ["the learned potential PET-MAD, with D3's dispersion, relaxed 32 placings of 2 pairs of endings, and has a work of separation of 1.29 J/m² for this one", "Li₂Se ends, before relaxing and in one cell of its face, in Li, Se at 0.9 Å, Li at 1.7 Å", "Ti₃AlC₂ ends, before relaxing and in one cell of its face, in Ti, C at 1.1 Å, Ti at 2.4 Å"], "other_endings": ["in the same DFT with Ti₃AlC₂ ending in Al, Ti at 2.3 Å, which ranks 0.55 J/m² behind: electron barrier 1.29 eV, hole barrier 2.38 eV, dipole +1.89 eV and work of separation 0.35 J/m², with a bare work function of 4.41 eV for Ti₃AlC₂ and Al–Li nearest across (its joined cell's furthest atom, of Al, moved 0.69 Å)"], "bonding": "shortest distance across 2.64 Å (Ti–Li, the film's atom first); contacts within 1.17 times their covalent radii and 0.7 Å of both atoms' shortest: Ti–Li 19.5 per nm² at 2.64–3.18 Å, Ti–Se 11.4 per nm² at 2.92–2.98 Å", "structure": {"cell_A": [[8.42, 0.0, 0.0], [-4.21, 7.292, 0.0], [0.0, 0.0, 50.4]], "symbols": "Li Se Li Li Se Li Li Se Li Li Se Li Li Se Li Li Se Li Li Se Li Li Se Li Li Se Li Li Se Li Li Se Li Li Se Li Li Se Li Li Se Li Li Se Li Li Se Li Li Se Li Li Se Li Li Se Li Li Se Li Li Se Li Li Se Li Li Se Li Li Se Li Al Ti C Ti C Ti Al Ti C Ti C Ti Al Ti C Ti C Ti Al Ti C Ti C Ti Al Ti C Ti C Ti Al Ti C Ti C Ti Al Ti C Ti C Ti Al Ti C Ti C Ti Al Ti C Ti C Ti Al Ti C Ti C Ti Al Ti C Ti C Ti Al Ti C Ti C Ti Al Ti C Ti C Ti Al Ti C Ti C Ti", "substrate_atoms": 72, "positions_from_the_learned_potential_A": [[0.0, 0.0, 7.01], [2.11, 1.22, 7.68], [0.0, 2.44, 8.58], [2.1, 1.21, 10.27], [-0.0, 2.43, 11.14], [0.0, 0.0, 11.98], [0.0, 2.43, 13.7], [0.0, 0.0, 14.56], [2.1, 1.22, 15.42], [0.0, 0.0, 17.14], [2.1, 1.22, 18.0], [0.0, 2.43, 18.86], [2.1, 1.22, 20.58], [-0.0, 2.43, 21.59], [8.41, 0.0, 22.25], [-0.01, 2.43, 24.2], [4.07, 7.28, 25.15], [2.15, 0.98, 25.24], [-2.1, 3.65, 7.01], [0.0, 4.86, 7.68], [-2.1, 6.08, 8.58], [-0.0, 4.86, 10.27], [-2.11, 6.08, 11.14], [-2.1, 3.65, 11.98], [-2.1, 6.08, 13.7], [-2.1, 3.65, 14.56], [0.0, 4.86, 15.42], [-2.1, 3.65, 17.14], [-0.0, 4.86, 18.0], [-2.1, 6.08, 18.86], [-0.0, 4.86, 20.58], [-2.14, 6.07, 21.46], [-2.1, 3.65, 22.25], [-2.1, 6.04, 23.94], [-2.06, 3.77, 25.14], [0.18, 5.02, 25.24], [4.21, 0.0, 7.01], [6.32, 1.22, 7.68], [4.21, 2.44, 8.58], [6.31, 1.21, 10.27], [4.21, 2.43, 11.14], [4.21, 0.0, 11.98], [4.21, 2.43, 13.7], [4.21, 0.0, 14.56], [6.32, 1.22, 15.42], [4.21, 0.0, 17.14], [6.32, 1.22, 18.0], [4.21, 2.43, 18.86], [6.32, 1.22, 20.58], [4.21, 2.46, 21.46], [4.2, 0.0, 22.09], [4.17, 2.45, 23.94], [4.21, 0.0, 24.56], [6.09, 1.29, 25.24], [2.11, 3.65, 7.01], [4.21, 4.86, 7.68], [2.11, 6.08, 8.58], [4.21, 4.86, 10.27], [2.1, 6.08, 11.14], [2.1, 3.65, 11.98], [2.1, 6.08, 13.7], [2.1, 3.65, 14.56], [4.21, 4.86, 15.42], [2.1, 3.65, 17.14], [4.21, 4.86, 18.0], [2.1, 6.08, 18.86], [4.21, 4.86, 20.58], [2.13, 6.05, 21.46], [2.1, 3.64, 22.26], [2.13, 6.11, 23.93], [2.18, 3.53, 25.14], [4.21, 4.86, 25.28], [3.01, 3.47, 43.39], [1.79, 2.08, 41.19], [1.19, 3.81, 40.15], [3.0, 3.47, 38.88], [1.8, 2.08, 37.62], [1.19, 3.82, 36.58], [3.0, 3.47, 34.33], [1.19, 3.81, 32.07], [1.81, 2.08, 31.05], [3.02, 3.48, 29.79], [1.17, 3.84, 28.55], [1.79, 2.15, 27.59], [0.6, 5.55, 43.39], [-0.61, 4.16, 41.19], [-1.21, 5.9, 40.15], [0.59, 5.55, 38.88], [-0.61, 4.16, 37.62], [-1.21, 5.9, 36.58], [0.59, 5.55, 34.33], [-1.21, 5.9, 32.07], [-0.62, 4.17, 31.06], [0.59, 5.57, 29.77], [-1.22, 5.91, 28.47], [-0.67, 4.12, 27.59], [-0.0, 2.43, 43.39], [7.21, 1.04, 41.19], [6.61, 2.77, 40.15], [-0.01, 2.43, 38.88], [7.21, 1.04, 37.62], [6.61, 2.77, 36.58], [-0.01, 2.43, 34.33], [6.61, 2.77, 32.07], [7.21, 1.03, 31.05], [-0.01, 2.43, 29.82], [6.6, 2.74, 28.55], [7.27, 1.01, 27.59], [2.4, 0.34, 43.39], [-3.02, 6.25, 41.19], [0.59, 0.69, 40.15], [2.39, 0.34, 38.88], [-3.02, 6.25, 37.62], [0.59, 0.69, 36.58], [2.4, 0.34, 34.33], [0.59, 0.69, 32.07], [-3.02, 6.25, 31.05], [2.42, 0.34, 29.77], [0.62, 0.7, 28.55], [-3.02, 6.31, 27.52], [-2.41, 4.51, 43.39], [4.8, 3.12, 41.19], [4.2, 4.86, 40.15], [-2.42, 4.51, 38.88], [4.8, 3.12, 37.62], [4.2, 4.86, 36.58], [-2.41, 4.51, 34.33], [4.2, 4.86, 32.07], [4.8, 3.12, 31.05], [-2.43, 4.52, 29.79], [4.2, 4.86, 28.43], [4.86, 3.1, 27.52], [5.41, 1.39, 43.39], [-0.01, 7.29, 41.19], [3.6, 1.73, 40.15], [5.4, 1.39, 38.88], [-0.01, 7.29, 37.62], [3.6, 1.73, 36.58], [5.41, 1.38, 34.33], [3.6, 1.73, 32.07], [-0.01, 7.29, 31.05], [5.39, 1.37, 29.77], [3.61, 1.74, 28.46], [-0.01, 7.29, 27.43], [3.61, 6.59, 43.39], [2.4, 5.2, 41.19], [1.79, 6.94, 40.15], [3.6, 6.59, 38.88], [2.4, 5.2, 37.62], [1.8, 6.94, 36.58], [3.6, 6.59, 34.33], [1.8, 6.94, 32.07], [2.4, 5.2, 31.05], [3.6, 6.57, 29.79], [1.79, 6.93, 28.46], [2.35, 5.17, 27.52]], "relaxed_positions_A": [[0.0, 0.0, 7.01], [2.11, 1.22, 7.68], [0.0, 2.44, 8.58], [2.1, 1.21, 10.27], [-0.0, 2.43, 11.14], [0.0, 0.0, 11.98], [0.0, 2.43, 13.7], [0.0, 0.0, 14.56], [2.1, 1.22, 15.42], [0.0, 0.0, 17.14], [2.1, 1.22, 18.0], [0.0, 2.43, 18.86], [2.1, 1.22, 20.58], [0.0, 2.44, 21.51], [8.42, 0.03, 22.34], [0.0, 2.44, 24.27], [4.12, 7.3, 25.04], [2.2, 0.98, 25.26], [-2.1, 3.65, 7.01], [0.0, 4.86, 7.68], [-2.1, 6.08, 8.58], [-0.0, 4.86, 10.27], [-2.11, 6.08, 11.14], [-2.1, 3.65, 11.98], [-2.1, 6.08, 13.7], [-2.1, 3.65, 14.56], [0.0, 4.86, 15.42], [-2.1, 3.65, 17.14], [0.0, 4.86, 18.0], [-2.1, 6.08, 18.86], [0.0, 4.86, 20.58], [-2.13, 6.07, 21.41], [-2.09, 3.64, 22.34], [-2.08, 6.07, 23.92], [-2.09, 3.76, 25.06], [0.16, 5.06, 25.26], [4.21, 0.0, 7.01], [6.32, 1.22, 7.68], [4.21, 2.44, 8.58], [6.31, 1.21, 10.27], [4.21, 2.43, 11.14], [4.21, 0.0, 11.98], [4.21, 2.43, 13.7], [4.21, 0.0, 14.56], [6.32, 1.22, 15.42], [4.21, 0.0, 17.14], [6.32, 1.22, 18.0], [4.21, 2.43, 18.86], [6.32, 1.22, 20.58], [4.22, 2.47, 21.41], [4.21, 0.0, 22.1], [4.18, 2.43, 23.92], [4.22, 0.01, 24.53], [6.07, 1.28, 25.26], [2.11, 3.65, 7.01], [4.21, 4.86, 7.68], [2.11, 6.08, 8.58], [4.21, 4.86, 10.27], [2.1, 6.08, 11.14], [2.1, 3.65, 11.98], [2.1, 6.08, 13.7], [2.1, 3.65, 14.56], [4.21, 4.86, 15.42], [2.1, 3.65, 17.14], [4.21, 4.86, 18.0], [2.1, 6.08, 18.86], [4.21, 4.86, 20.58], [2.13, 6.06, 21.41], [2.09, 3.64, 22.34], [2.12, 6.12, 23.92], [2.18, 3.58, 25.07], [4.2, 4.89, 25.24], [3.0, 3.46, 43.45], [1.79, 2.07, 41.25], [1.19, 3.8, 40.21], [2.99, 3.46, 38.94], [1.79, 2.07, 37.68], [1.19, 3.8, 36.65], [3.0, 3.46, 34.39], [1.19, 3.8, 32.14], [1.79, 2.07, 31.1], [3.01, 3.47, 29.84], [1.17, 3.82, 28.57], [1.76, 2.11, 27.61], [0.6, 5.54, 43.45], [-0.62, 4.15, 41.25], [-1.22, 5.89, 40.21], [0.59, 5.54, 38.94], [-0.61, 4.15, 37.68], [-1.21, 5.89, 36.65], [0.59, 5.54, 34.39], [-1.22, 5.89, 32.14], [-0.62, 4.15, 31.1], [0.58, 5.56, 29.83], [-1.22, 5.9, 28.5], [-0.64, 4.11, 27.61], [-0.01, 2.42, 43.45], [7.2, 1.03, 41.25], [6.6, 2.76, 40.21], [-0.01, 2.42, 38.94], [7.21, 1.03, 37.68], [6.6, 2.76, 36.65], [-0.01, 2.41, 34.39], [6.6, 2.76, 32.14], [7.2, 1.02, 31.1], [-0.01, 2.42, 29.87], [6.59, 2.74, 28.57], [7.24, 1.03, 27.61], [2.4, 0.33, 43.45], [-3.02, 6.23, 41.25], [0.59, 0.68, 40.21], [2.39, 0.33, 38.94], [-3.02, 6.24, 37.68], [0.59, 0.68, 36.65], [2.4, 0.33, 34.39], [0.59, 0.68, 32.14], [-3.03, 6.23, 31.1], [2.41, 0.33, 29.83], [0.61, 0.68, 28.57], [-3.01, 6.3, 27.54], [-2.41, 4.5, 43.45], [4.8, 3.11, 41.25], [4.2, 4.84, 40.21], [-2.42, 4.5, 38.94], [4.8, 3.11, 37.68], [4.2, 4.85, 36.65], [-2.42, 4.5, 34.39], [4.2, 4.84, 32.14], [4.8, 3.11, 31.1], [-2.44, 4.5, 29.84], [4.19, 4.85, 28.46], [4.83, 3.06, 27.54], [5.41, 1.37, 43.45], [-0.01, 7.28, 41.25], [3.6, 1.72, 40.21], [5.4, 1.37, 38.94], [-0.01, 7.28, 37.68], [3.6, 1.72, 36.65], [5.4, 1.37, 34.39], [3.6, 1.72, 32.14], [-0.01, 7.27, 31.09], [5.39, 1.36, 29.83], [3.6, 1.72, 28.5], [-0.02, 7.28, 27.45], [3.6, 6.58, 43.45], [2.39, 5.19, 41.25], [1.79, 6.93, 40.21], [3.59, 6.58, 38.94], [2.39, 5.19, 37.68], [1.79, 6.93, 36.65], [3.6, 6.58, 34.39], [1.79, 6.93, 32.14], [2.39, 5.19, 31.1], [3.59, 6.57, 29.84], [1.79, 6.92, 28.49], [2.33, 5.17, 27.55]], "largest_force_eV_per_A": 0.067}, "run_times": ["structure search with the learned potential PET-MAD and D3 (156 atoms): 223 s on 16 vCPUs (AMD EPYC).", "r²SCAN+rVV10 potentials and edges of a bulk crystal in our DFT code (3 atoms): 9 s on 16 vCPUs (AMD EPYC).", "HSE06 band edges of a bulk crystal in our DFT code (3 atoms): 5 s on 16 vCPUs (AMD EPYC).", "r²SCAN+rVV10 relaxation of a slab in our DFT code, 5 runs (72 to 156 atoms): 30 to 389 s each on 16 vCPUs (AMD EPYC, Intel Xeon).", "r²SCAN+rVV10 single point of a slab in our DFT code, 2 runs (156 atoms): 252 to 253 s each on 60 vCPUs (AMD EPYC).", "r²SCAN+rVV10 single point of a slab in our DFT code, 3 runs (72 to 84 atoms): 55 to 195 s each on 16 vCPUs (AMD EPYC)."]}